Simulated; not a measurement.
{"reaction": "SiH3N(CH3)2 + PH3 → PH2SiH3 + HN(CH3)2", "what": "Protolysis in the gas: the PH2 of PH3 takes the place of N(CH3)2 on Si, and that leaves with its H.", "about": "One reaction of two uncharged molecules in the gas. The first is a precursor for atomic layer or chemical vapour deposition, a fragment of one or the product of its earlier exchanges, and the other a co-reactant, etchant, by-product or radical that it may meet. Such reactions run where doses overlap, and are only analogues of those on a surface. The reaction was listed by rule, so the same pair may react faster in another way, and its molecules may never have been made. Each is taken as a monomer, though some, such as BH3 and many of Al's, dimerise. Formulas show which atoms are joined, and no multiple bonds.", "method": {"program": "PySCF 2.15.1, in Gaussian basis sets with density fitting. Elements beyond Kr have scalar-relativistic core potentials, and lighter ones no relativity.", "search": "The learned potential OrbMol-v2 searched each molecule's shapes, conformers and spins. It sought the path from random guesses with the bonds half made, and by drawing the free molecules together, and followed each saddle down on both sides. Isomers of one complex are taken to interconvert freely.", "structures": "The lowest few forms of each molecule and the lowest path's saddles were relaxed in ωB97X-D3(BJ), in def2-TZVP with def2-SVP on C and H. So were that path's intermediates, and the reactants' complex and the deepest one where the potential binds them by over 34 kJ/mol, in one whole spin. That functional also gave the harmonic vibrations (by finite differences), the dipoles, the Mayer bond orders and the Hirshfeld charges, whose free atoms are spherical, spin-restricted Hartree–Fock ones.", "energies": "Single points on those structures in def2-TZVPD, with no counterpoise correction. ωB97M-V is the main method, and each molecule has the spin that is lowest in it. Open shells are unrestricted, and so is a singlet saddle, pair's complex or molecule with a partly filled d shell, where ωB97X-D3(BJ) finds that lower. Those states were tested for stability only in that functional, from which the others start. The d⁰ molecules of Cr, Ru and Os were tested too, unless a doubt says otherwise, but are taken as open shells only where all four functionals prefer that by 8 kJ/mol or more, since exact exchange favours it. Other singlet molecules are restricted and untested. r²SCAN has no exact exchange, and usually puts barriers too low. Spin–orbit coupling is left out, but for the levels of free O, OH and halogen atoms, which are from separate first-order PBE0 runs in our DFT code.", "CCSD(T)": "On restricted Hartree–Fock orbitals with a frozen core, in def2-TZVPP, plus MP2's change on going to def2-QZVPP. It isn't extrapolated to a complete basis. Transition metals' outer s and p shells, and the d shells of Ga to Br and In to I, are correlated in these valence bases with no counterpoise correction, which overbinds their saddles and complexes (by up to 26 kJ/mol, or 39%, in a few tests in MP2).", "thermal_terms": "Ideal gases at 1 bar, of rigid rotors with unscaled harmonic vibrations, each in one conformer. The entropy of modes under about 100 cm⁻¹ is damped by Grimme's formula. All the methods share these terms.", "rates": "Transition-state theory from the free reactants over each saddle, with Eckart's tunnelling. That is in series with their meeting, as hard spheres 5 Å across, and with the products' parting, by detailed balance with such a meeting (or for a single product, with its falling apart at kT/h). They're forward rates, in the limit of high pressure, with any complex in a steady state. An error of 10 kJ/mol changes one eightfold at 300 °C. The shared entropies' error can be tenfold too, and isn't in the spread."}, "known_errors": ["Against measurements on small molecules, ωB97M-V missed three of our five marks. Its reaction enthalpies are off by 7 kJ/mol on average (8%) in 27 cases with no transition metal, which passed, and by 20 (24%) in 14 with one, which missed. Its 16 rates of abstraction are off threefold on average, which passed. Its 12 other rates are off twentyfold, and their changes between like cases by 106%, which missed. The worst are its only two of transition metals: Ti(NMe2)4 with NH3 is ten million times too slow, for no known reason, and Fe(CO)4 with H2, which changes spin, 20,000 times too fast. Its 20 activation energies are off by 7 kJ/mol (42%), which missed. In that order CCSD(T), which lacks that Ti case, is off by 6%, 16%, elevenfold, eightfold and 21%. Four more cases have no calculated rate. Nearly all the rates are of silanes and germanes, and none is of Mo, W, Ru, Rh or Ir, nor of an exchange between centres, a silylation, an addition to an oxo or a transfer of O.", "In 47 random cases with a rate, most of them small, a separate search from other random starts gave one over ten times higher in 1 (2%), by 300,000 times, and over ten times lower in 2.", "DFT refines only the potential's lowest saddle for a stage, unless that fails. "], "molecules": {"SiH3N(CH3)2": {"spin": "singlet", "reacting_bonds": ["Si–N 1.72 Å, order 1.11"], "charges_e": ["Si +0.34"], "dipole_D": 1.06, "symmetry_number": 1}, "PH3": {"spin": "singlet", "reacting_bonds": ["H–P 1.42 Å, order 0.98"], "dipole_D": 0.72, "symmetry_number": 3}, "PH2SiH3": {"spin": "singlet", "reacting_bonds": ["Si–P 2.24 Å, order 1.06"], "charges_e": ["Si +0.25"], "dipole_D": 0.73, "symmetry_number": 1}, "HN(CH3)2": {"spin": "singlet", "reacting_bonds": ["H–N 1.01 Å, order 0.98"], "dipole_D": 1.07, "symmetry_number": 1}}, "reaction_enthalpy_at_298_K_kJ_mol": {"ωB97M-V": 33.9, "PW6B95-D3(BJ)": 28.5, "PBE0-D3(BJ)": 21.6, "r²SCAN-D4": 26.6, "CCSD(T)": 32.8, "range": "12.3 kJ/mol, 43% of their mean size", "signs": "agree"}, "of_which_zero_point_kJ_mol": 8.8, "reaction_entropy_at_298_K_J_mol_K": 13.3, "ωB97M-V_reaction_free_energy_at_1_bar_kJ_mol": {"100 °C": 28.8, "200 °C": 27.2, "300 °C": 25.6, "400 °C": 23.9}, "paths": [{"whole_spin": "singlet", "tries": 128, "path": "The lowest found. A lower one may exist.", "stages": [{"saddle_between": "the reactants' complex and the products' complex, by descents on the potential, whose saddle is like this one", "imaginary_mode_cm-1": "280i", "enthalpy_over_the_free_reactants_at_298_K_kJ_mol": {"ωB97M-V": 131.1, "PW6B95-D3(BJ)": 130.7, "PBE0-D3(BJ)": 113.0, "r²SCAN-D4": 117.2, "CCSD(T)": 130.9, "range": "18.1 kJ/mol, 15% of their mean size", "signs": "agree"}, "of_which_zero_point_kJ_mol": 6.0, "entropy_at_298_K_J_mol_K": -151.5, "parting": ["Si–N 1.84 Å, order 0.77", "H–P 2.04 Å, order 0.46"], "forming": ["Si–P 3.03 Å, order 0.32", "H–N 1.12 Å, order 0.63"], "charge_on_the_first_reactants_atoms_e": 0.34, "structure_Å": "C 0.00 0.00 0.00; H 0.07 0.99 0.48; H -0.47 -0.71 0.69; H 1.01 -0.36 -0.25; N -0.82 0.08 -1.22; C -0.20 0.83 -2.33; H 0.81 0.45 -2.51; H -0.81 0.68 -3.23; H -0.16 1.90 -2.09; Si -2.57 0.58 -0.89; H -2.29 1.97 -0.40; H -3.15 -0.17 0.23; H -3.34 0.71 -2.14; P -2.64 -2.28 -1.92; H -1.14 -0.93 -1.56; H -1.94 -2.54 -3.14; H -1.86 -3.20 -1.16"}]}], "rates": {"°C": [100, 200, 300, 400], "log10_rate_constant_cm3_per_molecule_and_s": {"ωB97M-V": [-32.7, -28.7, -26.0, -24.1], "PW6B95-D3(BJ)": [-32.6, -28.6, -26.0, -24.1], "PBE0-D3(BJ)": [-30.2, -26.7, -24.4, -22.7], "r²SCAN-D4": [-30.8, -27.1, -24.8, -23.1], "CCSD(T)": [-32.7, -28.7, -26.0, -24.1], "range": [2.5, 2.0, 1.6, 1.4]}, "ωB97M-V_log10_chance_per_collision": [-23.4, -19.4, -16.8, -14.9], "ωB97M-V_limited_at_300_°C_by": "a saddle", "ωB97M-V_tunnelling_factor_at_the_highest_saddle": [1.1, 1.0, 1.0, 1.0]}, "run_times": ["search over shapes, conformers and spins, with the learned potential OrbMol-v2, 4 runs (4 to 13 atoms): 13 to 25 s each on 4 vCPUs (AMD EPYC, Intel Xeon).", "ωB97X-D3(BJ) relaxations and vibrations, and single points in four functionals, in PySCF, 4 runs (4 to 13 atoms): 21 to 245 s each on 4 vCPUs (AMD EPYC, Intel Xeon).", "search for a reaction's path, with the learned potential OrbMol-v2, 2 runs (17 atoms): 223 to 574 s each on 16 vCPUs (AMD EPYC, Intel Xeon).", "ωB97X-D3(BJ) saddle search and vibrations, and single points in four functionals, in PySCF (17 atoms): 330 s on 8 vCPUs (AMD EPYC).", "CCSD(T) in a triple-zeta basis, and MP2 in that and a quadruple-zeta one, in PySCF (17 atoms): 1,521 s on 16 vCPUs (AMD EPYC).", "CCSD(T) in a triple-zeta basis, and MP2 in that and a quadruple-zeta one, in PySCF (13 atoms): 349 s on 8 vCPUs (AMD EPYC).", "CCSD(T) in a triple-zeta basis, and MP2 in that and a quadruple-zeta one, in PySCF, 3 runs (4 to 10 atoms): 7 to 91 s each on 4 vCPUs (AMD EPYC, Intel Xeon)."]}